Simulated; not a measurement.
{"series": "Thermal ALD from Cu(P(CH3)3)(acac) and Al(N(CH3)2)3 and then H2", "what_changes": "the film or its face", "about": "These values are gathered from the members' own records, and the series may have further members that aren't given here. A pair of members is compared in the methods that have both. The methods disagree on it if two put it in opposite orders, each by more than any stated margin, and it's otherwise too close to tell if one is within that margin. Signs are counted likewise. A percentage is null where the mean size is within the margin. Agreement between methods doesn't show that they're right.", "quantities": [{"quantity": "the lowest temperature at which the precursor by itself goes on depositing its metal, or a carbide, nitride, oxide or phosphide of it, in K", "methods_and_checks": ["Our own mean-field simulations of thermal ALD on one face of the film, every 25 °C from 50 to 650 °C, with rate constants from plane-wave DFT: rev-vdW-DF2's structures and vibrations, and each functional's single points. Doses are 10 Pa of the precursor for 2 s and 100 Pa of each co-reactant for 10 s. optB88-vdW is close kin to rev-vdW-DF2, and RPBE has no dispersion, which can give a molecule a false barrier to landing. The model has only the film's own surface and buries free carbon only where a quantity says so, so it can miss the decomposition that ends a real window. It assumes that by-products never return, so that an uphill cycle can run, that a dose of Si or B limits itself, and that just one layer of a compound film can react in a cycle, and mixes freely. It also assumes that H and a co-reactant's own species don't crowd the precursor's, though in DFT's layers they do. Many windows rest on that, so a note gives rev-vdW-DF2's value with shared crowding where it differs. Each cycle has its own list of steps, whose choice can change a carbon-bearing precursor's growth hundreds of times, and decide whether there is any. A full layer can jam, since a step's products need their whole size in it, which can give a false lack of growth. Growth can be very sensitive to those sizes: making one residue 7% smaller cut one cycle's a hundredfold, and giving fragments that differ only in H their own sizes, in place of one, moved some onsets by over 200 K, in several functionals alike. Growth counts as the film's where it's near its composition, the precursor doesn't go on depositing with its residues, and no one foreign solid stays favoured, with over one atom a nm² of its foreign elements on the face, through all the doses (in unlimited growth, the precursor's) of the last cycle, or of most of the last ones where they swing. One usually is after some dose, so a real film may be impure. Growth doesn't count as self-limited where a longer dose of the precursor, or of a co-reactant with Al or Zn, was found to raise the deposit steeply, to several layers. All four functionals put every checked deposition from a halide, a carbonyl or RuO4 too far uphill, by about half of its enthalpy's mean size, so a lack of growth, or etching, may be false even where they agree. This model missed our pass mark against published processes (70% of each outcome right, and temperatures within 50 K, better than guessing their median and 75% in order). So did an earlier version, whose cases guided its changes. It ran at its own doses, on flat faces, and is fitted to no case, but wasn't built blind to any. Growth counted, self-limited or not, at any temperature that the paper tried, unless one foreign solid stayed favoured. The figures are rev-vdW-DF2's. Its new cases are too few for a pass. Of 6 processes that grew the metal, it grew it in 3, but all of those are just old cases with one more dose. In 6 that grew an oxide or a nitride, it grew no metal, but nothing else either. For 7 precursors, its temperatures of decomposition were a mean 219 K from the published ones (42% of the absolute temperature; +162 K with its sign), or 120 K (23%; +40 K) if their carbon can become graphite, against 85 K for guessing their median. Many of the published ones are only upper bounds, and one is disputed. On the old cases, which are no test of the changes, it grew the metal in 19 of the 24 that did (RPBE in 4, and rev-vdW-DF2 in 2 if every adsorbate crowds every other), and wrongly in 3 of the 11 that didn't. It was off by 78 K (16%; +58 K) in 18 lowest reported temperatures of growth, against 47 K for guessing, and by 267 K (50%; +255 K) in 8 of decomposition, or 126 K (24%; +37 K) with graphite, against 86 K. Temperatures outside 50 to 650 °C count as those ends, and without graphite 9 of the 15 precursors didn't decompose below 650 °C. Most of the processes that grew the metal burn the ligands of Ru, Rh or Ir, and none confirms the model's growth from a chloride, or of a silicide or an aluminide. The model also missed our pass mark on published processes for Co, Cu, Ni, Pt, W and four nitrides, with no silicide or aluminide among them. They were listed beforehand, but the model was then changed after runs on closely related cycles, and a few weren't calculated. In rev-vdW-DF2 it grew the metal in 13 of 15 that did (7 if every adsorbate crowds every other, and 4 in RPBE), though two of those were only a Cu precursor's own decomposition. The count stayed at 13 until more of nitrogen's steps were added, which made it 14, but that came after these results had been seen, so the gain is no test. It grew the metal in just 2 of 12 more that had been set aside as poorer tests. It grew a conducting nitride in 2 of 10 that did, and only from 450 °C. Of 28 that gave an oxide, another nitride or nothing, it wrongly grew the conductor in 11 (4 with that crowding), and nothing in 14. With O₂ or O₃ as the only co-reactant, all 12 processes of Co, Cu, Ni and W really gave oxides, but it gave the metal in 7. It was off by a mean 122 K (23% of the absolute temperature; +89 K with its sign) in 11 lowest reported temperatures of growth, most of all on the nitrides, against 79 K for guessing their median. In 11 temperatures of decomposition, many only bounds and none on Cu or Ni, it was off by 264 K (51%; +264 K), or 135 K (26%; +84 K) with graphite, against 66 K. Those figures count as 650 °C the 2 that didn't grow below that, and the 7 that didn't decompose (1 with graphite)."], "members": [{"member": "η₂-CuAl(001)", "note": "No temperature can be given in rev-vdW-DF2, r²SCAN+rVV10 and optB88-vdW. Any metal from the precursor by itself grows at this compound face's rates, though it would soon cover the face, so such growth may be false. The precursor's carbon has no sink in the model's main runs, so any that stays shuts the face, and limits the growth by assumption. A lack of deposition by the precursor alone, or a window's upper end, is therefore no sign that it's stable. In the other limit, if its carbon can also become graphite with no barrier, which may be too easy, the precursor alone still stops up to 650 °C in rev-vdW-DF2. Other residues, or fragments that don't reach bare C, can still shut the face, so that is no sign of stability either. Near or below the simulated amounts of O*, DFT's layers rebuild the face or react, so their saturation is unsure, and a real face may go on reacting.", "RPBE": 898.0}, {"member": "θ-CuAl₂(001)", "note": "No temperature can be given in rev-vdW-DF2, r²SCAN+rVV10, optB88-vdW and RPBE. As the precursor lands, a ligand already lets go of much of its hold on the metal, so its binding includes that, and its first barriers aren't those of the whole molecule. Whether a search finds such a form is partly chance, and can make similar precursors' binding differ by over 2 eV. The precursor's carbon has no sink in the model's main runs, so any that stays shuts the face, and limits the growth by assumption. A lack of deposition by the precursor alone, or a window's upper end, is therefore no sign that it's stable. In the other limit, if its carbon can also become graphite with no barrier, which may be too easy, the precursor alone still stops up to 650 °C in rev-vdW-DF2. Other residues, or fragments that don't reach bare C, can still shut the face, so that is no sign of stability either. Near or below the simulated amounts of O*, DFT's layers rebuild the face or react, so their saturation is unsure, and a real face may go on reacting."}, {"member": "θ-CuAl₂(101)", "note": "With shared crowding, 923 K. Any metal from the precursor by itself grows at this compound face's rates, though it would soon cover the face, so such growth may be false. As the precursor lands, a ligand already lets go of much of its hold on the metal, so its binding includes that, and its first barriers aren't those of the whole molecule. Whether a search finds such a form is partly chance, and can make similar precursors' binding differ by over 2 eV. The precursor's carbon has no sink in the model's main runs, so any that stays shuts the face, and limits the growth by assumption. A lack of deposition by the precursor alone, or a window's upper end, is therefore no sign that it's stable. In the other limit, if its carbon can also become graphite with no barrier, which may be too easy, the precursor alone still stops up to 650 °C in rev-vdW-DF2. Other residues, or fragments that don't reach bare C, can still shut the face, so that is no sign of stability either. Near or below the simulated amounts of Cu* and O*, DFT's layers rebuild the face or react, so their saturation is unsure, and a real face may go on reacting.", "rev-vdW-DF2": 848.0, "r²SCAN+rVV10": 923.0, "optB88-vdW": 873.0, "RPBE": 873.0}]}, {"quantity": "the lowest temperature at which one dose of the precursor by itself leaves a C atom a nm² in broken ligands, in K", "methods_and_checks": ["Our own mean-field simulations of thermal ALD on one face of the film, every 25 °C from 50 to 650 °C, with rate constants from plane-wave DFT: rev-vdW-DF2's structures and vibrations, and each functional's single points. Doses are 10 Pa of the precursor for 2 s and 100 Pa of each co-reactant for 10 s. optB88-vdW is close kin to rev-vdW-DF2, and RPBE has no dispersion, which can give a molecule a false barrier to landing. The model has only the film's own surface and buries free carbon only where a quantity says so, so it can miss the decomposition that ends a real window. It assumes that by-products never return, so that an uphill cycle can run, that a dose of Si or B limits itself, and that just one layer of a compound film can react in a cycle, and mixes freely. It also assumes that H and a co-reactant's own species don't crowd the precursor's, though in DFT's layers they do. Many windows rest on that, so a note gives rev-vdW-DF2's value with shared crowding where it differs. Each cycle has its own list of steps, whose choice can change a carbon-bearing precursor's growth hundreds of times, and decide whether there is any. A full layer can jam, since a step's products need their whole size in it, which can give a false lack of growth. Growth can be very sensitive to those sizes: making one residue 7% smaller cut one cycle's a hundredfold, and giving fragments that differ only in H their own sizes, in place of one, moved some onsets by over 200 K, in several functionals alike. Growth counts as the film's where it's near its composition, the precursor doesn't go on depositing with its residues, and no one foreign solid stays favoured, with over one atom a nm² of its foreign elements on the face, through all the doses (in unlimited growth, the precursor's) of the last cycle, or of most of the last ones where they swing. One usually is after some dose, so a real film may be impure. Growth doesn't count as self-limited where a longer dose of the precursor, or of a co-reactant with Al or Zn, was found to raise the deposit steeply, to several layers. All four functionals put every checked deposition from a halide, a carbonyl or RuO4 too far uphill, by about half of its enthalpy's mean size, so a lack of growth, or etching, may be false even where they agree. This model missed our pass mark against published processes (70% of each outcome right, and temperatures within 50 K, better than guessing their median and 75% in order). So did an earlier version, whose cases guided its changes. It ran at its own doses, on flat faces, and is fitted to no case, but wasn't built blind to any. Growth counted, self-limited or not, at any temperature that the paper tried, unless one foreign solid stayed favoured. The figures are rev-vdW-DF2's. Its new cases are too few for a pass. Of 6 processes that grew the metal, it grew it in 3, but all of those are just old cases with one more dose. In 6 that grew an oxide or a nitride, it grew no metal, but nothing else either. For 7 precursors, its temperatures of decomposition were a mean 219 K from the published ones (42% of the absolute temperature; +162 K with its sign), or 120 K (23%; +40 K) if their carbon can become graphite, against 85 K for guessing their median. Many of the published ones are only upper bounds, and one is disputed. On the old cases, which are no test of the changes, it grew the metal in 19 of the 24 that did (RPBE in 4, and rev-vdW-DF2 in 2 if every adsorbate crowds every other), and wrongly in 3 of the 11 that didn't. It was off by 78 K (16%; +58 K) in 18 lowest reported temperatures of growth, against 47 K for guessing, and by 267 K (50%; +255 K) in 8 of decomposition, or 126 K (24%; +37 K) with graphite, against 86 K. Temperatures outside 50 to 650 °C count as those ends, and without graphite 9 of the 15 precursors didn't decompose below 650 °C. Most of the processes that grew the metal burn the ligands of Ru, Rh or Ir, and none confirms the model's growth from a chloride, or of a silicide or an aluminide. The model also missed our pass mark on published processes for Co, Cu, Ni, Pt, W and four nitrides, with no silicide or aluminide among them. They were listed beforehand, but the model was then changed after runs on closely related cycles, and a few weren't calculated. In rev-vdW-DF2 it grew the metal in 13 of 15 that did (7 if every adsorbate crowds every other, and 4 in RPBE), though two of those were only a Cu precursor's own decomposition. The count stayed at 13 until more of nitrogen's steps were added, which made it 14, but that came after these results had been seen, so the gain is no test. It grew the metal in just 2 of 12 more that had been set aside as poorer tests. It grew a conducting nitride in 2 of 10 that did, and only from 450 °C. Of 28 that gave an oxide, another nitride or nothing, it wrongly grew the conductor in 11 (4 with that crowding), and nothing in 14. With O₂ or O₃ as the only co-reactant, all 12 processes of Co, Cu, Ni and W really gave oxides, but it gave the metal in 7. It was off by a mean 122 K (23% of the absolute temperature; +89 K with its sign) in 11 lowest reported temperatures of growth, most of all on the nitrides, against 79 K for guessing their median. In 11 temperatures of decomposition, many only bounds and none on Cu or Ni, it was off by 264 K (51%; +264 K), or 135 K (26%; +84 K) with graphite, against 66 K. Those figures count as 650 °C the 2 that didn't grow below that, and the 7 that didn't decompose (1 with graphite)."], "members": [{"member": "η₂-CuAl(001)", "note": "Perhaps lower in rev-vdW-DF2, r²SCAN+rVV10, optB88-vdW and RPBE. Any metal from the precursor by itself grows at this compound face's rates, though it would soon cover the face, so such growth may be false. The precursor's carbon has no sink in the model's main runs, so any that stays shuts the face, and limits the growth by assumption. A lack of deposition by the precursor alone, or a window's upper end, is therefore no sign that it's stable. In the other limit, if its carbon can also become graphite with no barrier, which may be too easy, the precursor alone still stops up to 650 °C in rev-vdW-DF2. Other residues, or fragments that don't reach bare C, can still shut the face, so that is no sign of stability either. Near or below the simulated amounts of O*, DFT's layers rebuild the face or react, so their saturation is unsure, and a real face may go on reacting.", "rev-vdW-DF2": 323.0, "r²SCAN+rVV10": 323.0, "optB88-vdW": 323.0, "RPBE": 323.0}, {"member": "θ-CuAl₂(001)", "note": "Perhaps lower in rev-vdW-DF2, r²SCAN+rVV10, optB88-vdW and RPBE. As the precursor lands, a ligand already lets go of much of its hold on the metal, so its binding includes that, and its first barriers aren't those of the whole molecule. Whether a search finds such a form is partly chance, and can make similar precursors' binding differ by over 2 eV. The precursor's carbon has no sink in the model's main runs, so any that stays shuts the face, and limits the growth by assumption. A lack of deposition by the precursor alone, or a window's upper end, is therefore no sign that it's stable. In the other limit, if its carbon can also become graphite with no barrier, which may be too easy, the precursor alone still stops up to 650 °C in rev-vdW-DF2. Other residues, or fragments that don't reach bare C, can still shut the face, so that is no sign of stability either. Near or below the simulated amounts of O*, DFT's layers rebuild the face or react, so their saturation is unsure, and a real face may go on reacting.", "rev-vdW-DF2": 323.0, "r²SCAN+rVV10": 323.0, "optB88-vdW": 323.0, "RPBE": 323.0}, {"member": "θ-CuAl₂(101)", "note": "Perhaps lower in rev-vdW-DF2, r²SCAN+rVV10 and optB88-vdW. Any metal from the precursor by itself grows at this compound face's rates, though it would soon cover the face, so such growth may be false. As the precursor lands, a ligand already lets go of much of its hold on the metal, so its binding includes that, and its first barriers aren't those of the whole molecule. Whether a search finds such a form is partly chance, and can make similar precursors' binding differ by over 2 eV. The precursor's carbon has no sink in the model's main runs, so any that stays shuts the face, and limits the growth by assumption. A lack of deposition by the precursor alone, or a window's upper end, is therefore no sign that it's stable. In the other limit, if its carbon can also become graphite with no barrier, which may be too easy, the precursor alone still stops up to 650 °C in rev-vdW-DF2. Other residues, or fragments that don't reach bare C, can still shut the face, so that is no sign of stability either. Near or below the simulated amounts of Cu* and O*, DFT's layers rebuild the face or react, so their saturation is unsure, and a real face may go on reacting.", "rev-vdW-DF2": 323.0, "r²SCAN+rVV10": 323.0, "optB88-vdW": 323.0, "RPBE": 373.0}], "agreement": {"margin": 25.0, "all methods but RPBE": {"on_each_member's_sign": {"agree": 3, "disagree": 0}, "on_each_pair's_order": {"agree": 0, "disagree": 0, "too_close_to_tell": 3}}, "all methods": {"on_each_member's_sign": {"agree": 3, "disagree": 0}, "on_each_pair's_order": {"agree": 0, "disagree": 0, "too_close_to_tell": 3}}, "r²SCAN+rVV10 against rev-vdW-DF2": {"on_each_member's_sign": {"agree": 3, "disagree": 0}, "on_each_pair's_order": {"agree": 0, "disagree": 0, "too_close_to_tell": 3}, "mean_difference": 0.0, "mean_absolute_difference_as_percent_of_the_mean_size": 0.0, "mean_absolute_difference_in_changes_between_members_as_percent_of_their_mean_size": null}, "optB88-vdW against rev-vdW-DF2": {"on_each_member's_sign": {"agree": 3, "disagree": 0}, "on_each_pair's_order": {"agree": 0, "disagree": 0, "too_close_to_tell": 3}, "mean_difference": 0.0, "mean_absolute_difference_as_percent_of_the_mean_size": 0.0, "mean_absolute_difference_in_changes_between_members_as_percent_of_their_mean_size": null}, "RPBE against rev-vdW-DF2": {"on_each_member's_sign": {"agree": 3, "disagree": 0}, "on_each_pair's_order": {"agree": 0, "disagree": 0, "too_close_to_tell": 3}, "mean_difference": 16.7, "mean_absolute_difference_as_percent_of_the_mean_size": 5.2, "mean_absolute_difference_in_changes_between_members_as_percent_of_their_mean_size": null}}}, {"quantity": "the width of the film's window of self-limited growth up to 400 °C, in K (25 for each temperature in it)", "methods_and_checks": ["Our own mean-field simulations of thermal ALD on one face of the film, every 25 °C from 50 to 650 °C, with rate constants from plane-wave DFT: rev-vdW-DF2's structures and vibrations, and each functional's single points. Doses are 10 Pa of the precursor for 2 s and 100 Pa of each co-reactant for 10 s. optB88-vdW is close kin to rev-vdW-DF2, and RPBE has no dispersion, which can give a molecule a false barrier to landing. The model has only the film's own surface and buries free carbon only where a quantity says so, so it can miss the decomposition that ends a real window. It assumes that by-products never return, so that an uphill cycle can run, that a dose of Si or B limits itself, and that just one layer of a compound film can react in a cycle, and mixes freely. It also assumes that H and a co-reactant's own species don't crowd the precursor's, though in DFT's layers they do. Many windows rest on that, so a note gives rev-vdW-DF2's value with shared crowding where it differs. Each cycle has its own list of steps, whose choice can change a carbon-bearing precursor's growth hundreds of times, and decide whether there is any. A full layer can jam, since a step's products need their whole size in it, which can give a false lack of growth. Growth can be very sensitive to those sizes: making one residue 7% smaller cut one cycle's a hundredfold, and giving fragments that differ only in H their own sizes, in place of one, moved some onsets by over 200 K, in several functionals alike. Growth counts as the film's where it's near its composition, the precursor doesn't go on depositing with its residues, and no one foreign solid stays favoured, with over one atom a nm² of its foreign elements on the face, through all the doses (in unlimited growth, the precursor's) of the last cycle, or of most of the last ones where they swing. One usually is after some dose, so a real film may be impure. Growth doesn't count as self-limited where a longer dose of the precursor, or of a co-reactant with Al or Zn, was found to raise the deposit steeply, to several layers. All four functionals put every checked deposition from a halide, a carbonyl or RuO4 too far uphill, by about half of its enthalpy's mean size, so a lack of growth, or etching, may be false even where they agree. This model missed our pass mark against published processes (70% of each outcome right, and temperatures within 50 K, better than guessing their median and 75% in order). So did an earlier version, whose cases guided its changes. It ran at its own doses, on flat faces, and is fitted to no case, but wasn't built blind to any. Growth counted, self-limited or not, at any temperature that the paper tried, unless one foreign solid stayed favoured. The figures are rev-vdW-DF2's. Its new cases are too few for a pass. Of 6 processes that grew the metal, it grew it in 3, but all of those are just old cases with one more dose. In 6 that grew an oxide or a nitride, it grew no metal, but nothing else either. For 7 precursors, its temperatures of decomposition were a mean 219 K from the published ones (42% of the absolute temperature; +162 K with its sign), or 120 K (23%; +40 K) if their carbon can become graphite, against 85 K for guessing their median. Many of the published ones are only upper bounds, and one is disputed. On the old cases, which are no test of the changes, it grew the metal in 19 of the 24 that did (RPBE in 4, and rev-vdW-DF2 in 2 if every adsorbate crowds every other), and wrongly in 3 of the 11 that didn't. It was off by 78 K (16%; +58 K) in 18 lowest reported temperatures of growth, against 47 K for guessing, and by 267 K (50%; +255 K) in 8 of decomposition, or 126 K (24%; +37 K) with graphite, against 86 K. Temperatures outside 50 to 650 °C count as those ends, and without graphite 9 of the 15 precursors didn't decompose below 650 °C. Most of the processes that grew the metal burn the ligands of Ru, Rh or Ir, and none confirms the model's growth from a chloride, or of a silicide or an aluminide. The model also missed our pass mark on published processes for Co, Cu, Ni, Pt, W and four nitrides, with no silicide or aluminide among them. They were listed beforehand, but the model was then changed after runs on closely related cycles, and a few weren't calculated. In rev-vdW-DF2 it grew the metal in 13 of 15 that did (7 if every adsorbate crowds every other, and 4 in RPBE), though two of those were only a Cu precursor's own decomposition. The count stayed at 13 until more of nitrogen's steps were added, which made it 14, but that came after these results had been seen, so the gain is no test. It grew the metal in just 2 of 12 more that had been set aside as poorer tests. It grew a conducting nitride in 2 of 10 that did, and only from 450 °C. Of 28 that gave an oxide, another nitride or nothing, it wrongly grew the conductor in 11 (4 with that crowding), and nothing in 14. With O₂ or O₃ as the only co-reactant, all 12 processes of Co, Cu, Ni and W really gave oxides, but it gave the metal in 7. It was off by a mean 122 K (23% of the absolute temperature; +89 K with its sign) in 11 lowest reported temperatures of growth, most of all on the nitrides, against 79 K for guessing their median. In 11 temperatures of decomposition, many only bounds and none on Cu or Ni, it was off by 264 K (51%; +264 K), or 135 K (26%; +84 K) with graphite, against 66 K. Those figures count as 650 °C the 2 that didn't grow below that, and the 7 that didn't decompose (1 with graphite)."], "members": [{"member": "η₂-CuAl(001)", "note": "Any metal from the precursor by itself grows at this compound face's rates, though it would soon cover the face, so such growth may be false. The precursor's carbon has no sink in the model's main runs, so any that stays shuts the face, and limits the growth by assumption. A lack of deposition by the precursor alone, or a window's upper end, is therefore no sign that it's stable. In the other limit, if its carbon can also become graphite with no barrier, which may be too easy, the precursor alone still stops up to 650 °C in rev-vdW-DF2. Other residues, or fragments that don't reach bare C, can still shut the face, so that is no sign of stability either. At 200 °C in rev-vdW-DF2, where no growth is given, Cu starts to deposit within 200 more cycles, though perhaps not as the pure film. A functional was run so long at one temperature at most, so growth may start late at others too. Near or below the simulated amounts of O*, DFT's layers rebuild the face or react, so their saturation is unsure, and a real face may go on reacting.", "rev-vdW-DF2": 0.0, "r²SCAN+rVV10": 0.0, "optB88-vdW": 0.0, "RPBE": 0.0}, {"member": "θ-CuAl₂(001)", "note": "As the precursor lands, a ligand already lets go of much of its hold on the metal, so its binding includes that, and its first barriers aren't those of the whole molecule. Whether a search finds such a form is partly chance, and can make similar precursors' binding differ by over 2 eV. The precursor's carbon has no sink in the model's main runs, so any that stays shuts the face, and limits the growth by assumption. A lack of deposition by the precursor alone, or a window's upper end, is therefore no sign that it's stable. In the other limit, if its carbon can also become graphite with no barrier, which may be too easy, the precursor alone still stops up to 650 °C in rev-vdW-DF2. Other residues, or fragments that don't reach bare C, can still shut the face, so that is no sign of stability either. Near or below the simulated amounts of O*, DFT's layers rebuild the face or react, so their saturation is unsure, and a real face may go on reacting.", "rev-vdW-DF2": 0.0, "r²SCAN+rVV10": 0.0, "optB88-vdW": 0.0, "RPBE": 0.0}, {"member": "θ-CuAl₂(101)", "note": "Any metal from the precursor by itself grows at this compound face's rates, though it would soon cover the face, so such growth may be false. As the precursor lands, a ligand already lets go of much of its hold on the metal, so its binding includes that, and its first barriers aren't those of the whole molecule. Whether a search finds such a form is partly chance, and can make similar precursors' binding differ by over 2 eV. The precursor's carbon has no sink in the model's main runs, so any that stays shuts the face, and limits the growth by assumption. A lack of deposition by the precursor alone, or a window's upper end, is therefore no sign that it's stable. In the other limit, if its carbon can also become graphite with no barrier, which may be too easy, the precursor alone still stops up to 650 °C in rev-vdW-DF2. Other residues, or fragments that don't reach bare C, can still shut the face, so that is no sign of stability either. Near or below the simulated amounts of Cu* and O*, DFT's layers rebuild the face or react, so their saturation is unsure, and a real face may go on reacting.", "rev-vdW-DF2": 0.0, "r²SCAN+rVV10": 0.0, "optB88-vdW": 0.0, "RPBE": 0.0}], "agreement": {"margin": 25.0, "all methods but RPBE": {"on_each_member's_sign": {"agree": 0, "disagree": 0, "too_close_to_tell": 3}, "on_each_pair's_order": {"agree": 0, "disagree": 0, "too_close_to_tell": 3}}, "all methods": {"on_each_member's_sign": {"agree": 0, "disagree": 0, "too_close_to_tell": 3}, "on_each_pair's_order": {"agree": 0, "disagree": 0, "too_close_to_tell": 3}}, "r²SCAN+rVV10 against rev-vdW-DF2": {"on_each_member's_sign": {"agree": 0, "disagree": 0, "too_close_to_tell": 3}, "on_each_pair's_order": {"agree": 0, "disagree": 0, "too_close_to_tell": 3}, "mean_difference": 0.0, "mean_absolute_difference_as_percent_of_the_mean_size": null, "mean_absolute_difference_in_changes_between_members_as_percent_of_their_mean_size": null}, "optB88-vdW against rev-vdW-DF2": {"on_each_member's_sign": {"agree": 0, "disagree": 0, "too_close_to_tell": 3}, "on_each_pair's_order": {"agree": 0, "disagree": 0, "too_close_to_tell": 3}, "mean_difference": 0.0, "mean_absolute_difference_as_percent_of_the_mean_size": null, "mean_absolute_difference_in_changes_between_members_as_percent_of_their_mean_size": null}, "RPBE against rev-vdW-DF2": {"on_each_member's_sign": {"agree": 0, "disagree": 0, "too_close_to_tell": 3}, "on_each_pair's_order": {"agree": 0, "disagree": 0, "too_close_to_tell": 3}, "mean_difference": 0.0, "mean_absolute_difference_as_percent_of_the_mean_size": null, "mean_absolute_difference_in_changes_between_members_as_percent_of_their_mean_size": null}}}]}